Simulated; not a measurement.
{"material": "C2/m Al₂O₃(100) on I-42d AgAlS₂(101)", "family": "junctions of semiconductors and insulators", "design": {"substrate": "AgAlS2", "film": "Al2O3 C2/m", "fit": 1}, "method": "One abrupt interface between two stoichiometric slabs in vacuum, at 0 K, with the film strained to the substrate. Indices are on the axes of each space group's standard setting. Each crystal was relaxed beforehand in r²SCAN+rVV10 in VASP. The learned potential PET-MAD ranked its faces and endings, and with D3 chose the arrangement, and but for magnetic metals and some other magnets set the film's thinning and inner displacements and each slab's far face, which DFT holds as they are. r²SCAN+rVV10 in our DFT code (PAW, 480 eV, dipole correction) relaxed up to 6 Å on each side of the interface, and the same atoms of each slab alone, for up to three pairs of endings. The values are those of the pair with the highest work of separation less the cost of its two cuts, which is the potential's less what the bare slabs gain in DFT. Band edges are those of the unstrained bulk crystals in HSE06, plus any spin–orbit shift from r²SCAN in VASP, lined up by the atoms' potentials in each slab's middle, and followed to the interface along any field there.", "check_against_measurements": {"summary": "The valence offsets were compared with published measurements on 103 pairs, whatever face was measured, and the conduction offsets on 40, many of them derived from measured gaps. They were 0.91 and 0.93 eV off (root mean square). Half of the valence offsets were within 0.38 eV, but 19 missed by over 1 eV, and the worst by 3.9 eV. Sorted afterwards, those with a face that is said to be made neutral by a partly filled plane, or with a warning of a field, did no better than predicting no change, and those with a gap of over 6 eV were about 1.2 eV off. The work and the dipole are unchecked. About a fifth of the library was added after this comparison: most of its magnets, ordered alloys and semimetals, every crystal of over 24 atoms, and those with Pr, Nd or a noble gas.", "properties": {"valence offset": {"bar": "missed, with a mean error in a change of 0.92 eV, against a bar of 0.35 and 1.76 for predicting no change", "least_change_taken_as_resolved": "0.95 eV"}, "conduction offset": {"bar": "missed, with a mean error in a change of 0.70 eV, against a bar of 0.35 and 1.42 for predicting no change", "least_change_taken_as_resolved": "0.95 eV"}}}, "known_limit": "Our DFT code often warns that a k-mesh, which is shifted off Γ, lacks the crystal's symmetry. For 107 bulk crystals with that warning, the HSE06 gaps were within 0.1 eV of VASP's. Its effect on the slabs is untested.", "warnings": ["Nothing tests how far the two crystals would react in time, or whether this interface could be grown. Other faces, endings or oxygen contents can give very different values."], "substrate": {"formula": "AgAlS2", "space_group": "I-42d", "lattice_lengths_A": [5.707, 5.707, 10.278], "face": "(101)", "cells_in_the_ending": 1, "outer_planes_before_relaxing": "S, Al at 0.4 Å, S at 1.0 Å, Al at 1.7 Å", "on_the_relaxed_bare_face": "each element's outermost atom lies at a depth of 0.0 Å for S, 1.0 Å for Al and 2.8 Å for Ag", "hse06_gap_eV": 3.19, "r2scan_rvv10_gap_without_spin_orbit_coupling_eV": 2.51, "spin_orbit_coupling_included": true, "bare_ionisation_energy_eV": 6.98, "bare_electron_affinity_eV": 3.78}, "film": {"formula": "Al2O3", "space_group": "C2/m", "lattice_lengths_A": [11.754, 2.903, 5.61], "face": "(100)", "cells_in_the_ending": 1, "outer_planes_before_relaxing": "AlO₂, Al at 0.9 Å, O₂ at 2.0 Å", "on_the_relaxed_bare_face": "each element's outermost atom lies at a depth of 0.0 Å for O and 0.3 Å for Al", "note": "The lattice lengths are the unstrained crystal's, and the bare levels the strained film's.", "hse06_gap_eV": 6.64, "r2scan_rvv10_gap_without_spin_orbit_coupling_eV": 5.57, "spin_orbit_coupling_included": false, "bare_ionisation_energy_eV": 7.9, "bare_electron_affinity_eV": 1.26}, "fit": "4 cells of Al₂O₃(100) on 2 of AgAlS₂(101), with [001] along [010], in 67.1 Å² and 224 atoms; the film is strained by +1.7% and +1.2% in the plane and −1.4% along its normal", "values": {"valence_offset_eV": -2.68, "conduction_offset_eV": 0.76, "work_of_separation_J_per_m2": 0.67, "shortest_distance_across_A": 1.84, "interface_dipole_eV": -1.76, "alignment": "straddling (type I), with the lower conduction edge in AgAlS₂ and the higher valence edge in AgAlS₂"}, "standard_errors": {}, "definitions": {"valence_offset_eV": "The film's valence edge less the substrate's.", "conduction_offset_eV": "The film's conduction edge less the substrate's.", "work_of_separation_J_per_m2": "The energy to part the interface into two relaxed slabs, with the film still strained.", "shortest_distance_across_A": "The shortest distance between an atom of the substrate and one of the film.", "interface_dipole_eV": "How far joining raises the film's levels against the substrate's, from where a common vacuum level puts them."}, "search": ["the learned potential PET-MAD, with D3's dispersion, relaxed 32 placings of 2 pairs of endings, and has a work of separation of 0.68 J/m² for this one", "AgAlS₂ ends, before relaxing and in one cell of its face, in S, Al at 0.4 Å, S at 1.0 Å, Al at 1.7 Å", "Al₂O₃ ends, before relaxing and in one cell of its face, in AlO₂, Al at 0.9 Å, O₂ at 2.0 Å"], "other_endings": ["in the same DFT with AgAlS₂ ending in Ag, S at 0.6 Å, Ag at 1.2 Å, S at 2.1 Å, which ranks 0.29 J/m² behind: valence offset −1.65 eV, conduction offset +1.79 eV, dipole −0.39 eV and work of separation 0.38 J/m², with a bare ionisation energy of 6.63 eV for AgAlS₂ and O–Ag nearest across (its joined cell's furthest atom, of Ag, moved 0.74 Å)"], "bonding": "shortest distance across 1.84 Å (O–Al, the film's atom first); contacts within 1.17 times their covalent radii and 0.7 Å of both atoms' shortest: O–Al 3.0 per nm² at 1.84–1.91 Å, Al–S 1.5 per nm² at 2.33 Å", "structure": {"cell_A": [[5.708, 0.0, 0.0], [0.0, 11.756, 0.0], [0.0, 0.0, 56.0]], "symbols": "Ag S Ag S Al S Al S Ag S Ag S Al S Al S Ag S Ag S Al S Al S Ag S Ag S Al S Al S Ag S Ag S Al S Al S Ag S Ag S Al S Al S Ag S Ag S Al S Al S Ag S Ag S Al S Al S O O Al Al O O Al Al O O O O Al Al O O Al Al O O O O Al Al O O Al Al O O O O Al Al O O Al Al O O O O Al Al O O Al Al O O O O Al Al O O Al Al O O O O Al Al O O Al Al O O O O Al Al O O Al Al O O O O Al Al O O Al Al O O O O Al Al O O Al Al O O O O Al Al O O Al Al O O O O Al Al O O Al Al O O O O Al Al O O Al Al O O O O Al Al O O Al Al O O O O Al Al O O Al Al O O O O Al Al O O Al Al O O", "substrate_atoms": 64, "positions_from_the_learned_potential_A": [[0.2, 1.15, 7.9], [2.0, 2.58, 7.42], [0.3, 3.89, 8.68], [4.16, 0.29, 9.23], [2.78, 2.11, 9.44], [4.01, 3.88, 10.17], [2.86, 5.72, 10.82], [1.43, 1.53, 11.2], [5.69, 3.45, 12.04], [1.68, 5.26, 12.68], [2.85, 1.2, 13.3], [4.28, 3.14, 14.14], [2.85, 4.83, 14.55], [1.18, 0.77, 15.17], [0.0, 2.58, 15.79], [1.43, 4.28, 16.2], [2.85, 0.34, 17.04], [4.53, 2.15, 17.67], [2.85, 3.97, 18.29], [1.43, 0.03, 19.13], [0.0, 1.72, 19.54], [1.18, 3.54, 20.16], [0.0, 5.35, 20.78], [4.25, 1.2, 21.19], [2.73, 3.07, 22.18], [4.48, 4.91, 22.58], [5.51, 0.58, 23.31], [1.16, 2.59, 24.16], [5.65, 4.47, 24.46], [3.95, 0.38, 25.32], [2.69, 2.18, 25.74], [3.87, 4.05, 25.72], [3.05, 7.03, 7.9], [4.86, 8.45, 7.42], [3.15, 9.77, 8.68], [1.3, 6.16, 9.23], [5.63, 7.99, 9.44], [1.15, 9.76, 10.17], [0.0, 11.6, 10.82], [4.29, 7.41, 11.2], [2.83, 9.33, 12.04], [4.53, 11.14, 12.68], [5.71, 7.08, 13.3], [1.43, 9.01, 14.14], [0.0, 10.71, 14.55], [4.03, 6.64, 15.17], [2.85, 8.46, 15.79], [4.28, 10.15, 16.2], [0.0, 6.21, 17.04], [1.68, 8.03, 17.67], [5.71, 9.85, 18.29], [4.28, 5.91, 19.13], [2.85, 7.6, 19.54], [4.03, 9.42, 20.16], [2.85, 11.23, 20.78], [1.38, 7.09, 21.18], [5.58, 8.98, 22.21], [1.69, 10.75, 22.63], [2.67, 6.6, 23.31], [4.14, 8.5, 24.27], [2.82, 10.32, 24.54], [1.13, 6.19, 25.27], [0.07, 8.09, 25.78], [1.19, 9.95, 25.95], [4.34, 6.65, 48.58], [1.09, 6.65, 48.56], [5.56, 5.18, 48.32], [2.72, 6.65, 47.78], [2.74, 5.18, 46.79], [5.54, 5.18, 46.51], [5.58, 6.65, 45.56], [2.64, 5.18, 44.91], [1.46, 6.65, 44.82], [4.0, 6.65, 44.72], [2.8, 5.18, 42.98], [5.36, 8.12, 42.86], [4.17, 6.65, 42.81], [1.24, 5.19, 42.08], [1.29, 6.66, 41.12], [4.05, 6.65, 40.97], [4.1, 5.18, 40.0], [1.17, 6.65, 39.27], [5.69, 5.18, 39.23], [2.54, 8.13, 39.1], [1.35, 6.65, 37.36], [3.91, 6.65, 37.24], [2.72, 5.18, 37.19], [5.5, 6.66, 36.46], [5.55, 5.19, 35.5], [2.6, 5.18, 35.34], [2.65, 6.65, 34.38], [5.43, 5.18, 33.65], [4.24, 6.65, 33.6], [1.09, 6.66, 33.48], [5.61, 5.17, 31.72], [2.43, 8.13, 31.67], [1.26, 6.67, 31.58], [4.03, 5.17, 30.86], [4.13, 6.7, 30.0], [1.18, 6.71, 29.71], [1.27, 8.12, 28.66], [4.09, 6.65, 28.21], [2.94, 8.12, 27.98], [5.4, 8.0, 27.62], [4.34, 9.59, 48.58], [1.09, 9.59, 48.56], [5.56, 8.12, 48.32], [2.72, 9.59, 47.78], [2.74, 8.12, 46.79], [5.54, 8.12, 46.51], [5.58, 9.59, 45.56], [2.64, 8.12, 44.91], [1.46, 9.59, 44.82], [4.0, 9.59, 44.72], [2.8, 8.12, 42.98], [5.36, 11.06, 42.86], [4.17, 9.59, 42.81], [1.24, 8.13, 42.08], [1.29, 9.59, 41.12], [4.05, 9.59, 40.97], [4.1, 8.12, 40.0], [1.17, 9.59, 39.27], [5.69, 8.12, 39.23], [2.54, 11.07, 39.1], [1.35, 9.59, 37.36], [3.91, 9.59, 37.24], [2.72, 8.12, 37.19], [5.5, 9.6, 36.46], [5.55, 8.13, 35.5], [2.6, 8.12, 35.34], [2.65, 9.59, 34.38], [5.43, 8.12, 33.65], [4.24, 9.59, 33.6], [1.09, 9.6, 33.48], [5.62, 8.13, 31.77], [2.42, 11.06, 31.6], [1.25, 9.59, 31.57], [4.03, 8.13, 30.99], [4.08, 9.57, 30.0], [1.13, 9.54, 29.67], [1.12, 11.03, 28.7], [3.94, 9.68, 28.22], [2.77, 11.06, 28.08], [5.19, 11.02, 28.02], [4.34, 0.77, 48.58], [1.09, 0.77, 48.56], [5.56, 11.06, 48.32], [2.72, 0.77, 47.78], [2.74, 11.06, 46.79], [5.54, 11.06, 46.51], [5.58, 0.77, 45.56], [2.64, 11.06, 44.91], [1.46, 0.77, 44.82], [4.0, 0.77, 44.72], [2.8, 11.06, 42.98], [5.36, 2.25, 42.86], [4.17, 0.78, 42.81], [1.24, 11.06, 42.08], [1.29, 0.78, 41.12], [4.05, 0.77, 40.97], [4.1, 11.06, 40.0], [1.17, 0.77, 39.27], [5.69, 11.06, 39.23], [2.54, 2.25, 39.1], [1.35, 0.77, 37.36], [3.91, 0.78, 37.24], [2.72, 11.06, 37.19], [5.5, 0.78, 36.46], [5.55, 11.06, 35.5], [2.6, 11.06, 35.34], [2.65, 0.77, 34.38], [5.43, 11.06, 33.65], [4.24, 0.77, 33.6], [1.09, 0.78, 33.48], [5.59, 11.08, 31.73], [2.43, 2.25, 31.63], [1.25, 0.78, 31.56], [4.01, 11.1, 30.87], [4.0, 0.81, 29.9], [1.1, 0.76, 29.68], [1.03, 2.19, 28.67], [3.99, 0.7, 28.06], [2.45, 2.03, 27.55], [5.12, 2.22, 27.92], [4.34, 3.71, 48.58], [1.09, 3.71, 48.56], [5.56, 2.24, 48.32], [2.72, 3.71, 47.78], [2.74, 2.24, 46.79], [5.54, 2.24, 46.51], [5.58, 3.71, 45.56], [2.64, 2.24, 44.91], [1.46, 3.71, 44.82], [4.0, 3.71, 44.72], [2.8, 2.24, 42.98], [5.36, 5.18, 42.86], [4.17, 3.71, 42.81], [1.24, 2.25, 42.08], [1.29, 3.72, 41.12], [4.05, 3.71, 40.97], [4.1, 2.24, 40.0], [1.17, 3.71, 39.27], [5.69, 2.24, 39.23], [2.54, 5.19, 39.1], [1.35, 3.71, 37.36], [3.91, 3.72, 37.24], [2.72, 2.25, 37.19], [5.5, 3.72, 36.46], [5.55, 2.25, 35.5], [2.6, 2.24, 35.34], [2.65, 3.71, 34.38], [5.43, 2.24, 33.65], [4.24, 3.71, 33.6], [1.09, 3.72, 33.48], [5.59, 2.25, 31.73], [2.43, 5.18, 31.58], [1.25, 3.7, 31.56], [4.01, 2.27, 30.86], [4.05, 3.71, 29.87], [1.18, 3.66, 29.64], [1.26, 5.21, 28.78], [4.2, 3.88, 28.02], [2.87, 5.27, 28.08], [5.37, 5.28, 28.01]], "relaxed_positions_A": [[0.2, 1.15, 7.9], [2.0, 2.58, 7.42], [0.3, 3.89, 8.68], [4.16, 0.29, 9.23], [2.78, 2.11, 9.44], [4.01, 3.88, 10.17], [2.86, 5.72, 10.82], [1.43, 1.53, 11.2], [5.69, 3.45, 12.04], [1.68, 5.26, 12.68], [2.85, 1.2, 13.3], [4.28, 3.14, 14.14], [2.85, 4.83, 14.55], [1.18, 0.77, 15.17], [0.0, 2.58, 15.79], [1.43, 4.28, 16.2], [2.85, 0.34, 17.04], [4.53, 2.15, 17.67], [2.85, 3.97, 18.29], [1.43, 0.03, 19.13], [0.0, 1.72, 19.54], [1.18, 3.54, 20.16], [0.0, 5.35, 20.78], [4.25, 1.19, 21.19], [2.74, 3.09, 22.16], [4.48, 4.92, 22.59], [5.51, 0.59, 23.31], [1.18, 2.59, 24.15], [5.66, 4.47, 24.45], [3.96, 0.37, 25.34], [2.7, 2.18, 25.74], [3.88, 4.05, 25.72], [3.05, 7.03, 7.9], [4.86, 8.45, 7.42], [3.15, 9.77, 8.68], [1.3, 6.16, 9.23], [5.63, 7.99, 9.44], [1.15, 9.76, 10.17], [0.0, 11.6, 10.82], [4.29, 7.41, 11.2], [2.83, 9.33, 12.04], [4.53, 11.14, 12.68], [5.71, 7.08, 13.3], [1.43, 9.01, 14.14], [0.0, 10.71, 14.55], [4.03, 6.64, 15.17], [2.85, 8.46, 15.79], [4.28, 10.15, 16.2], [0.0, 6.21, 17.04], [1.68, 8.03, 17.67], [5.71, 9.85, 18.29], [4.28, 5.91, 19.13], [2.85, 7.6, 19.54], [4.03, 9.42, 20.16], [2.85, 11.23, 20.78], [1.38, 7.09, 21.18], [5.57, 8.98, 22.19], [1.69, 10.75, 22.64], [2.67, 6.61, 23.31], [4.14, 8.5, 24.27], [2.83, 10.32, 24.53], [1.14, 6.17, 25.3], [0.08, 8.08, 25.77], [1.21, 9.93, 25.95], [4.34, 6.64, 48.59], [1.09, 6.64, 48.57], [5.57, 5.17, 48.33], [2.72, 6.64, 47.79], [2.74, 5.17, 46.8], [5.54, 5.17, 46.52], [5.58, 6.64, 45.58], [2.64, 5.17, 44.92], [1.46, 6.64, 44.83], [4.0, 6.64, 44.73], [2.8, 5.17, 42.99], [5.36, 8.12, 42.87], [4.17, 6.65, 42.83], [1.24, 5.18, 42.09], [1.29, 6.65, 41.13], [4.05, 6.64, 40.98], [4.11, 5.17, 40.01], [1.17, 6.64, 39.28], [5.69, 5.17, 39.24], [2.55, 8.12, 39.11], [1.35, 6.64, 37.37], [3.91, 6.65, 37.25], [2.72, 5.18, 37.21], [5.5, 6.65, 36.47], [5.55, 5.18, 35.51], [2.6, 5.17, 35.36], [2.66, 6.64, 34.39], [5.43, 5.17, 33.66], [4.24, 6.64, 33.62], [1.1, 6.65, 33.49], [5.61, 5.16, 31.73], [2.44, 8.13, 31.69], [1.26, 6.66, 31.58], [4.03, 5.17, 30.86], [4.13, 6.7, 30.01], [1.19, 6.71, 29.72], [1.27, 8.12, 28.66], [4.09, 6.64, 28.21], [2.94, 8.12, 28.0], [5.4, 8.0, 27.64], [4.34, 9.58, 48.59], [1.09, 9.58, 48.57], [5.57, 8.11, 48.33], [2.72, 9.58, 47.79], [2.74, 8.11, 46.8], [5.54, 8.11, 46.52], [5.58, 9.58, 45.58], [2.64, 8.11, 44.92], [1.46, 9.58, 44.83], [4.0, 9.58, 44.73], [2.8, 8.11, 42.99], [5.36, 11.06, 42.87], [4.17, 9.59, 42.83], [1.24, 8.12, 42.09], [1.29, 9.59, 41.13], [4.05, 9.58, 40.98], [4.11, 8.11, 40.01], [1.17, 9.58, 39.28], [5.69, 8.11, 39.24], [2.55, 11.06, 39.11], [1.35, 9.58, 37.37], [3.91, 9.59, 37.25], [2.72, 8.12, 37.21], [5.5, 9.59, 36.47], [5.55, 8.12, 35.51], [2.6, 8.11, 35.36], [2.66, 9.58, 34.39], [5.43, 8.11, 33.66], [4.24, 9.58, 33.62], [1.1, 9.59, 33.49], [5.62, 8.12, 31.78], [2.42, 11.06, 31.62], [1.25, 9.59, 31.57], [4.03, 8.13, 30.99], [4.09, 9.56, 30.0], [1.13, 9.54, 29.69], [1.13, 11.02, 28.71], [3.95, 9.66, 28.22], [2.78, 11.05, 28.1], [5.2, 11.02, 28.04], [4.34, 0.76, 48.59], [1.09, 0.76, 48.57], [5.57, 11.05, 48.33], [2.72, 0.76, 47.79], [2.74, 11.05, 46.8], [5.54, 11.05, 46.52], [5.58, 0.76, 45.58], [2.64, 11.05, 44.92], [1.46, 0.76, 44.83], [4.0, 0.76, 44.73], [2.8, 11.05, 42.99], [5.36, 2.24, 42.87], [4.17, 0.77, 42.83], [1.24, 11.06, 42.09], [1.29, 0.77, 41.13], [4.05, 0.77, 40.98], [4.11, 11.05, 40.01], [1.17, 0.77, 39.28], [5.69, 11.05, 39.24], [2.55, 2.24, 39.11], [1.35, 0.76, 37.37], [3.91, 0.77, 37.25], [2.72, 11.06, 37.21], [5.5, 0.77, 36.47], [5.55, 11.06, 35.51], [2.6, 11.05, 35.36], [2.66, 0.76, 34.39], [5.43, 11.05, 33.66], [4.24, 0.76, 33.62], [1.1, 0.77, 33.49], [5.59, 11.07, 31.74], [2.43, 2.24, 31.64], [1.25, 0.77, 31.56], [4.01, 11.09, 30.87], [4.0, 0.81, 29.91], [1.11, 0.76, 29.69], [1.04, 2.19, 28.67], [4.0, 0.7, 28.06], [2.45, 2.03, 27.55], [5.12, 2.22, 27.94], [4.34, 3.7, 48.59], [1.09, 3.7, 48.57], [5.57, 2.24, 48.33], [2.72, 3.7, 47.79], [2.74, 2.23, 46.8], [5.54, 2.23, 46.52], [5.58, 3.7, 45.58], [2.64, 2.23, 44.92], [1.46, 3.7, 44.83], [4.0, 3.7, 44.73], [2.8, 2.23, 42.99], [5.36, 5.18, 42.87], [4.17, 3.71, 42.83], [1.24, 2.24, 42.09], [1.29, 3.71, 41.13], [4.05, 3.7, 40.98], [4.11, 2.23, 40.01], [1.17, 3.7, 39.28], [5.69, 2.23, 39.24], [2.55, 5.18, 39.11], [1.35, 3.7, 37.37], [3.91, 3.71, 37.25], [2.72, 2.24, 37.21], [5.5, 3.71, 36.47], [5.55, 2.24, 35.51], [2.6, 2.23, 35.36], [2.66, 3.7, 34.39], [5.43, 2.23, 33.66], [4.24, 3.7, 33.62], [1.1, 3.71, 33.49], [5.59, 2.24, 31.74], [2.43, 5.17, 31.6], [1.25, 3.69, 31.56], [4.01, 2.26, 30.87], [4.05, 3.7, 29.88], [1.18, 3.65, 29.66], [1.26, 5.2, 28.79], [4.2, 3.88, 28.03], [2.87, 5.26, 28.1], [5.37, 5.27, 28.03]], "largest_force_eV_per_A": 0.072}, "run_times": ["structure search with the learned potential PET-MAD and D3 (224 atoms): 621 s on 16 vCPUs (AMD EPYC).", "r²SCAN+rVV10 potentials and edges of a bulk crystal in our DFT code, 2 runs (8 to 10 atoms): 5 s each on 16 vCPUs (AMD EPYC, Intel Xeon).", "HSE06 band edges of a bulk crystal in our DFT code, 2 runs (8 to 10 atoms): 9 to 27 s each on 16 vCPUs (AMD EPYC, Intel Xeon).", "r²SCAN+rVV10 relaxation of a slab in our DFT code, 5 runs (64 to 224 atoms): 66 to 1,248 s each on 16 vCPUs (AMD EPYC).", "r²SCAN+rVV10 single point of a slab in our DFT code, 5 runs (64 to 224 atoms): 22 to 271 s each on 16 vCPUs (AMD EPYC)."]}